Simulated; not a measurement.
{"material": "P31c Si₃N₄(10-10) on Pnna BiTaO₄(010)", "family": "junctions of semiconductors and insulators", "design": {"substrate": "BiTaO4", "film": "Si3N4 P31c", "fit": 1}, "method": "One abrupt interface between two stoichiometric slabs in vacuum, at 0 K, with the film strained to the substrate. Indices are on the axes of each space group's standard setting. Each crystal was relaxed beforehand in r²SCAN+rVV10 in VASP. The learned potential PET-MAD ranked its faces and endings, and with D3 chose the arrangement, and but for magnetic metals and some other magnets set the film's thinning and inner displacements and each slab's far face, which DFT holds as they are. r²SCAN+rVV10 in our DFT code (PAW, 480 eV, dipole correction) relaxed up to 6 Å on each side of the interface, and the same atoms of each slab alone, for up to three pairs of endings. The values are those of the pair with the highest work of separation less the cost of its two cuts, which is the potential's less what the bare slabs gain in DFT. Band edges are those of the unstrained bulk crystals in HSE06, plus any spin–orbit shift from r²SCAN in VASP, lined up by the atoms' potentials in each slab's middle, and followed to the interface along any field there.", "check_against_measurements": {"summary": "The valence offsets were compared with published measurements on 103 pairs, whatever face was measured, and the conduction offsets on 40, many of them derived from measured gaps. They were 0.91 and 0.93 eV off (root mean square). Half of the valence offsets were within 0.38 eV, but 19 missed by over 1 eV, and the worst by 3.9 eV. Sorted afterwards, those with a face that is said to be made neutral by a partly filled plane, or with a warning of a field, did no better than predicting no change, and those with a gap of over 6 eV were about 1.2 eV off. The work and the dipole are unchecked. About a fifth of the library was added after this comparison: most of its magnets, ordered alloys and semimetals, every crystal of over 24 atoms, and those with Pr, Nd or a noble gas.", "properties": {"valence offset": {"bar": "missed, with a mean error in a change of 0.92 eV, against a bar of 0.35 and 1.76 for predicting no change", "least_change_taken_as_resolved": "0.95 eV"}, "conduction offset": {"bar": "missed, with a mean error in a change of 0.70 eV, against a bar of 0.35 and 1.42 for predicting no change", "least_change_taken_as_resolved": "0.95 eV"}}}, "warnings": ["Only those faces of Si₃N₄ that have small cells were tried, so it may have one of lower energy.", "Nothing tests how far the two crystals would react in time, or whether this interface could be grown. Other faces, endings or oxygen contents can give very different values."], "caution": "Some of these results are doubtful; see the notes after them.", "substrate": {"formula": "BiTaO4", "space_group": "Pnna", "lattice_lengths_A": [5.634, 11.756, 4.963], "face": "(010)", "cells_in_the_ending": 1, "outer_planes_before_relaxing": "Bi, O₂ at 1.1 Å, O₂ at 2.3 Å, Ta₂ at 2.9 Å (the cut goes through a plane of Bi₂, and leaves it partly filled, with Bi)", "on_the_relaxed_bare_face": "each element's outermost atom lies at a depth of 0.0 Å for Bi, 0.4 Å for O and 2.2 Å for Ta", "hse06_gap_eV": 4.21, "r2scan_rvv10_gap_without_spin_orbit_coupling_eV": 3.47, "spin_orbit_coupling_included": true, "bare_ionisation_energy_eV": 5.96, "bare_electron_affinity_eV": 1.75}, "film": {"formula": "Si3N4", "space_group": "P31c", "lattice_lengths_A": [7.744, 7.744, 5.614], "face": "(10-10)", "cells_in_the_ending": 1, "outer_planes_before_relaxing": "Si, SiN at 0.7 Å, N₄ at 1.2 Å, Si at 1.7 Å (the cut goes through a plane of Si₂, and leaves it partly filled, with Si)", "on_the_relaxed_bare_face": "each element's outermost atom lies at a depth of 0.0 Å for Si and 0.1 Å for N", "note": "The lattice lengths are the unstrained crystal's, and the bare levels the strained film's.", "hse06_gap_eV": 6.14, "r2scan_rvv10_gap_without_spin_orbit_coupling_eV": 5.31, "spin_orbit_coupling_included": false, "bare_ionisation_energy_eV": 6.53, "bare_electron_affinity_eV": 0.39}, "fit": "2 cells of Si₃N₄(10-10) on 3 of BiTaO₄(010), with [0001] along [100], in 83.9 Å² and 312 atoms; the film is strained by +0.4% and −3.9% in the plane and +1.2% along its normal", "values": {"valence_offset_eV": 0.73, "conduction_offset_eV": 2.66, "work_of_separation_J_per_m2": 2.46, "shortest_distance_across_A": 1.6, "interface_dipole_eV": 1.29, "alignment": "staggered (type II), with the lower conduction edge in BiTaO₄ and the higher valence edge in Si₃N₄"}, "standard_errors": {}, "definitions": {"valence_offset_eV": "The film's valence edge less the substrate's.", "conduction_offset_eV": "The film's conduction edge less the substrate's.", "work_of_separation_J_per_m2": "The energy to part the interface into two relaxed slabs, with the film still strained.", "shortest_distance_across_A": "The shortest distance between an atom of the substrate and one of the film.", "interface_dipole_eV": "How far joining raises the film's levels against the substrate's, from where a common vacuum level puts them."}, "search": ["the learned potential PET-MAD, with D3's dispersion, relaxed 64 placings of 2 pairs of endings, and has a work of separation of 2.23 J/m² for this one", "BiTaO₄ ends, before relaxing and in one cell of its face, in Bi, O₂ at 1.1 Å, O₂ at 2.3 Å, Ta₂ at 2.9 Å (the cut goes through a plane of Bi₂, and leaves it partly filled, with Bi)", "Si₃N₄ ends, before relaxing and in one cell of its face, in Si, SiN at 0.7 Å, N₄ at 1.2 Å, Si at 1.7 Å (the cut goes through a plane of Si₂, and leaves it partly filled, with Si)"], "other_endings": [], "bonding": "shortest distance across 1.60 Å (Si–O, the film's atom first); contacts within 1.17 times their covalent radii and 0.7 Å of both atoms' shortest: Si–O 3.6 per nm² at 1.60–1.65 Å, N–Bi 3.6 per nm² at 2.21–2.40 Å", "structure": {"cell_A": [[0.0, 5.634, 0.0], [-14.889, 0.0, 0.0], [0.0, 0.0, 57.6]], "symbols": "Bi O O O O Ta Ta O O O O Bi Bi O O O O Ta Ta O O O O Bi Bi O O O O Ta Ta O O O O Bi Bi O O O O Ta Ta O O O O Bi Bi O O O O Ta Ta O O O O Bi Bi O O O O Ta Ta O O O O Bi Bi O O O O Ta Ta O O O O Bi Bi O O O O Ta Ta O O O O Bi Bi O O O O Ta Ta O O O O Bi Bi O O O O Ta Ta O O O O Bi Bi O O O O Ta Ta O O O O Bi Bi O O O O Ta Ta O O O O Bi Si Si N N N N N Si Si Si Si N N N N N N Si Si Si Si N N N N N Si Si Si Si N N N N N Si Si Si Si N N N N N N Si Si Si Si N N N N N Si Si Si Si N N N N N Si Si Si Si N N N N N N Si Si Si Si N N N N N Si Si Si Si N N N N N Si Si Si Si N N N N N N Si Si Si Si N N N N N Si Si Si Si N N N N N Si Si Si Si N N N N N N Si Si Si Si N N N N N Si Si Si Si N N N N N Si Si Si Si N N N N N N Si Si Si Si N N N N N Si Si", "substrate_atoms": 144, "positions_from_the_learned_potential_A": [[-6.35, 4.12, 7.25], [-9.62, 5.0, 7.97], [-5.57, 2.3, 7.83], [-7.48, 0.7, 9.08], [-7.35, 3.68, 9.05], [-6.22, 1.94, 9.63], [-8.79, 4.87, 9.71], [-9.95, 0.69, 10.39], [-4.91, 3.45, 10.34], [-7.91, 5.13, 11.5], [-7.05, 2.34, 11.4], [-6.32, 4.23, 12.59], [-8.57, 1.41, 12.59], [-7.01, 0.49, 13.74], [-7.88, 3.31, 13.74], [-5.0, 4.84, 14.89], [-9.89, 2.02, 14.89], [-8.69, 3.58, 15.53], [-6.2, 0.76, 15.53], [-7.41, 4.84, 16.18], [-7.48, 2.02, 16.18], [-5.4, 0.49, 17.33], [-9.49, 3.31, 17.33], [-6.08, 4.23, 18.47], [-8.8, 1.41, 18.47], [-9.49, 5.14, 19.62], [-5.4, 2.33, 19.62], [-7.48, 0.79, 20.77], [-7.41, 3.61, 20.77], [-6.2, 2.05, 21.41], [-8.69, 4.87, 21.41], [-9.89, 0.79, 22.06], [-5.0, 3.61, 22.06], [-7.88, 5.14, 23.21], [-7.01, 2.33, 23.21], [-6.32, 4.23, 24.35], [-8.57, 1.41, 24.35], [-6.95, 0.51, 25.34], [-7.97, 3.38, 25.52], [-4.75, 5.23, 26.25], [-10.06, 2.31, 26.96], [-8.6, 3.54, 27.37], [-6.13, 0.9, 27.09], [-7.04, 4.79, 27.76], [-7.58, 1.87, 27.57], [-5.22, 0.91, 28.85], [-8.41, 3.32, 29.37], [-6.35, 4.77, 29.92], [-1.39, 4.12, 7.25], [-4.66, 5.0, 7.97], [-0.61, 2.3, 7.83], [-2.52, 0.7, 9.08], [-2.39, 3.68, 9.05], [-1.25, 1.94, 9.63], [-3.83, 4.87, 9.71], [-4.99, 0.69, 10.39], [-14.83, 3.45, 10.34], [-2.94, 5.13, 11.5], [-2.09, 2.34, 11.4], [-1.36, 4.23, 12.59], [-3.6, 1.41, 12.59], [-2.04, 0.49, 13.74], [-2.92, 3.31, 13.74], [-0.04, 4.84, 14.89], [-4.93, 2.02, 14.89], [-3.72, 3.58, 15.53], [-1.24, 0.76, 15.53], [-2.45, 4.84, 16.18], [-2.52, 2.02, 16.18], [-0.44, 0.49, 17.33], [-4.52, 3.31, 17.33], [-1.12, 4.23, 18.47], [-3.84, 1.41, 18.47], [-4.52, 5.14, 19.62], [-0.44, 2.33, 19.62], [-2.52, 0.79, 20.77], [-2.45, 3.61, 20.77], [-1.24, 2.05, 21.41], [-3.72, 4.87, 21.41], [-4.93, 0.79, 22.06], [-0.04, 3.61, 22.06], [-2.92, 5.14, 23.21], [-2.04, 2.33, 23.21], [-1.36, 4.23, 24.35], [-3.6, 1.41, 24.35], [-1.99, 0.53, 25.5], [-2.92, 3.35, 25.4], [-0.04, 4.97, 26.79], [-5.13, 2.39, 26.4], [-3.81, 3.8, 27.05], [-1.33, 0.81, 27.3], [-2.52, 4.89, 27.77], [-2.7, 2.12, 27.7], [-1.18, 0.56, 29.44], [-4.75, 3.7, 28.92], [-3.72, 2.05, 29.77], [-11.31, 4.12, 7.25], [-14.59, 5.0, 7.97], [-10.54, 2.3, 7.83], [-12.44, 0.7, 9.08], [-12.31, 3.68, 9.05], [-11.18, 1.94, 9.63], [-13.75, 4.87, 9.71], [-0.02, 0.69, 10.39], [-9.87, 3.45, 10.34], [-12.87, 5.13, 11.5], [-12.02, 2.34, 11.4], [-11.29, 4.23, 12.59], [-13.53, 1.41, 12.59], [-11.97, 0.49, 13.74], [-12.85, 3.31, 13.74], [-9.96, 4.84, 14.89], [-14.85, 2.02, 14.89], [-13.65, 3.58, 15.53], [-11.17, 0.76, 15.53], [-12.37, 4.84, 16.18], [-12.44, 2.02, 16.18], [-10.36, 0.49, 17.33], [-14.45, 3.31, 17.33], [-11.05, 4.23, 18.47], [-13.77, 1.41, 18.47], [-14.45, 5.14, 19.62], [-10.36, 2.33, 19.62], [-12.44, 0.79, 20.77], [-12.37, 3.61, 20.77], [-11.17, 2.05, 21.41], [-13.65, 4.87, 21.41], [-14.85, 0.79, 22.06], [-9.96, 3.61, 22.06], [-12.85, 5.14, 23.21], [-11.97, 2.33, 23.21], [-11.29, 4.23, 24.35], [-13.53, 1.41, 24.35], [-11.89, 0.56, 25.59], [-12.87, 3.32, 25.51], [-9.77, 5.04, 26.95], [-0.0, 2.03, 26.7], [-13.68, 3.65, 27.35], [-11.13, 0.73, 27.45], [-12.38, 4.89, 27.93], [-12.46, 2.05, 28.14], [-10.36, 0.63, 29.31], [-14.56, 3.26, 28.99], [-13.51, 1.89, 30.1], [-9.82, 3.0, 50.35], [-8.29, 0.31, 49.76], [-9.55, 1.36, 50.22], [-8.93, 4.29, 49.85], [-6.81, 0.83, 50.05], [-3.97, 2.89, 49.8], [-4.46, 5.62, 49.44], [-3.53, 1.29, 49.19], [-4.34, 4.14, 48.68], [-8.95, 4.17, 48.04], [-6.06, 0.29, 48.66], [-5.87, 4.25, 47.96], [-8.22, 0.06, 47.9], [-3.07, 1.36, 47.53], [-3.1, 4.12, 47.5], [-8.17, 2.79, 47.51], [-5.75, 1.48, 47.35], [-6.53, 3.0, 47.03], [-8.91, 1.33, 46.98], [-4.34, 1.31, 46.4], [-3.39, 4.12, 45.84], [-4.2, 2.69, 45.38], [-4.27, 5.54, 45.41], [-6.75, 3.28, 45.31], [-8.85, 1.39, 45.25], [-9.38, 4.23, 44.93], [-8.29, 2.92, 44.65], [-5.45, 2.93, 44.25], [-9.17, 0.11, 44.12], [-4.57, 0.11, 43.72], [-5.65, 1.41, 43.43], [-5.13, 4.2, 43.12], [-3.03, 0.46, 43.06], [-7.97, 2.71, 42.95], [-7.93, 5.51, 42.93], [-7.08, 1.3, 42.48], [-8.04, 4.1, 41.95], [-5.19, 4.1, 41.38], [-10.26, 0.15, 41.37], [-9.52, 4.24, 41.1], [-4.42, 5.53, 40.82], [-6.79, 1.28, 40.79], [-6.79, 4.1, 40.79], [-4.42, 2.71, 40.76], [-9.52, 1.42, 40.48], [-10.26, 2.96, 40.21], [-5.19, 1.28, 40.19], [-8.04, 1.28, 39.63], [-7.08, 4.11, 39.09], [-7.93, 2.7, 38.64], [-7.97, 5.53, 38.63], [-10.47, 3.28, 38.52], [-5.13, 1.39, 38.46], [-5.65, 4.23, 38.15], [-4.57, 2.92, 37.86], [-9.17, 2.93, 37.46], [-5.45, 0.11, 37.33], [-8.29, 0.11, 36.93], [-9.37, 1.41, 36.64], [-8.83, 4.2, 36.33], [-6.74, 0.45, 36.24], [-4.26, 2.73, 36.16], [-4.21, 5.49, 36.15], [-3.4, 1.3, 35.72], [-4.36, 4.1, 35.13], [-8.88, 4.1, 34.58], [-6.56, 0.16, 34.51], [-5.79, 4.25, 34.19], [-8.16, 5.55, 33.98], [-10.5, 1.28, 34.08], [-10.49, 4.12, 34.05], [-8.11, 2.72, 33.92], [-5.82, 1.39, 33.55], [-6.53, 2.97, 33.19], [-8.94, 1.32, 33.38], [-4.29, 1.38, 32.78], [-3.46, 4.22, 32.3], [-4.28, 2.82, 31.92], [-3.89, 0.12, 31.61], [-6.95, 3.28, 31.57], [-9.09, 1.45, 31.61], [-9.59, 4.29, 31.37], [-8.53, 3.0, 31.0], [-10.09, 0.24, 30.84], [-2.38, 3.0, 50.35], [-0.84, 0.31, 49.76], [-2.1, 1.36, 50.22], [-1.49, 4.29, 49.85], [-14.25, 0.83, 50.05], [-11.41, 2.89, 49.8], [-11.91, 5.62, 49.44], [-10.98, 1.29, 49.19], [-11.79, 4.14, 48.68], [-1.5, 4.17, 48.04], [-13.5, 0.29, 48.66], [-13.31, 4.25, 47.96], [-0.78, 0.06, 47.9], [-10.52, 1.36, 47.53], [-10.54, 4.12, 47.5], [-0.72, 2.79, 47.51], [-13.2, 1.48, 47.35], [-13.98, 3.0, 47.03], [-1.47, 1.33, 46.98], [-11.78, 1.31, 46.4], [-10.83, 4.12, 45.84], [-11.64, 2.69, 45.38], [-11.72, 5.54, 45.41], [-14.19, 3.28, 45.31], [-1.4, 1.39, 45.25], [-1.93, 4.23, 44.93], [-0.85, 2.92, 44.65], [-12.89, 2.93, 44.25], [-1.72, 0.11, 44.12], [-12.01, 0.11, 43.72], [-13.1, 1.41, 43.43], [-12.57, 4.2, 43.12], [-10.47, 0.46, 43.06], [-0.52, 2.71, 42.95], [-0.48, 5.51, 42.93], [-14.53, 1.3, 42.48], [-0.6, 4.1, 41.95], [-12.64, 4.1, 41.38], [-2.82, 0.15, 41.37], [-2.07, 4.24, 41.1], [-11.87, 5.53, 40.82], [-14.23, 1.28, 40.79], [-14.23, 4.1, 40.79], [-11.87, 2.71, 40.76], [-2.07, 1.42, 40.48], [-2.82, 2.96, 40.21], [-12.64, 1.28, 40.19], [-0.6, 1.28, 39.63], [-14.53, 4.11, 39.09], [-0.49, 2.7, 38.64], [-0.52, 5.53, 38.63], [-3.03, 3.28, 38.52], [-12.57, 1.39, 38.46], [-13.1, 4.23, 38.15], [-12.01, 2.92, 37.86], [-1.72, 2.93, 37.46], [-12.89, 0.11, 37.33], [-0.85, 0.11, 36.93], [-1.93, 1.41, 36.64], [-1.38, 4.18, 36.33], [-14.19, 0.46, 36.28], [-11.71, 2.71, 36.19], [-11.64, 5.52, 36.19], [-10.8, 1.3, 35.73], [-11.73, 4.12, 35.2], [-1.49, 4.14, 34.6], [-13.97, 0.14, 34.6], [-13.18, 4.26, 34.29], [-0.7, 5.58, 34.12], [-3.11, 1.34, 34.06], [-3.08, 4.18, 34.0], [-0.74, 2.87, 33.74], [-13.27, 1.4, 33.71], [-13.48, 3.04, 33.11], [-1.5, 1.3, 33.56], [-11.75, 1.25, 32.93], [-10.94, 4.14, 32.38], [-11.9, 2.77, 32.18], [-11.55, 0.02, 31.81], [-14.21, 3.44, 31.62], [-1.38, 1.42, 31.85], [-1.98, 4.2, 31.37], [-0.88, 3.07, 31.92], [-1.9, 0.16, 30.83]], "relaxed_positions_A": [[-6.35, 4.12, 7.25], [-9.62, 5.0, 7.97], [-5.57, 2.3, 7.83], [-7.48, 0.7, 9.08], [-7.35, 3.68, 9.05], [-6.22, 1.94, 9.63], [-8.79, 4.87, 9.71], [-9.95, 0.69, 10.39], [-4.91, 3.45, 10.34], [-7.91, 5.13, 11.5], [-7.05, 2.34, 11.4], [-6.32, 4.23, 12.59], [-8.57, 1.41, 12.59], [-7.01, 0.49, 13.74], [-7.88, 3.31, 13.74], [-5.0, 4.84, 14.89], [-9.89, 2.02, 14.89], [-8.69, 3.58, 15.53], [-6.2, 0.76, 15.53], [-7.41, 4.84, 16.18], [-7.48, 2.02, 16.18], [-5.4, 0.49, 17.33], [-9.49, 3.31, 17.33], [-6.08, 4.23, 18.47], [-8.8, 1.41, 18.47], [-9.49, 5.14, 19.62], [-5.4, 2.33, 19.62], [-7.48, 0.79, 20.77], [-7.41, 3.61, 20.77], [-6.2, 2.05, 21.41], [-8.69, 4.87, 21.41], [-9.89, 0.79, 22.06], [-5.0, 3.61, 22.06], [-7.88, 5.14, 23.21], [-7.01, 2.33, 23.21], [-6.32, 4.23, 24.35], [-8.57, 1.41, 24.35], [-6.92, 0.54, 25.39], [-8.0, 3.41, 25.47], [-5.06, 4.69, 26.54], [-9.68, 1.82, 26.8], [-8.55, 3.49, 27.42], [-6.09, 0.74, 27.19], [-7.47, 4.99, 27.82], [-7.1, 2.22, 27.63], [-5.34, 0.6, 28.97], [-8.82, 3.07, 29.31], [-6.08, 4.34, 30.15], [-1.39, 4.12, 7.25], [-4.66, 5.0, 7.97], [-0.61, 2.3, 7.83], [-2.52, 0.7, 9.08], [-2.39, 3.68, 9.05], [-1.25, 1.94, 9.63], [-3.83, 4.87, 9.71], [-4.99, 0.69, 10.39], [-14.83, 3.45, 10.34], [-2.94, 5.13, 11.5], [-2.09, 2.34, 11.4], [-1.36, 4.23, 12.59], [-3.6, 1.41, 12.59], [-2.04, 0.49, 13.74], [-2.92, 3.31, 13.74], [-0.04, 4.84, 14.89], [-4.93, 2.02, 14.89], [-3.72, 3.58, 15.53], [-1.24, 0.76, 15.53], [-2.45, 4.84, 16.18], [-2.52, 2.02, 16.18], [-0.44, 0.49, 17.33], [-4.52, 3.31, 17.33], [-1.12, 4.23, 18.47], [-3.84, 1.41, 18.47], [-4.52, 5.14, 19.62], [-0.44, 2.33, 19.62], [-2.52, 0.79, 20.77], [-2.45, 3.61, 20.77], [-1.24, 2.05, 21.41], [-3.72, 4.87, 21.41], [-4.93, 0.79, 22.06], [-0.04, 3.61, 22.06], [-2.92, 5.14, 23.21], [-2.04, 2.33, 23.21], [-1.36, 4.23, 24.35], [-3.6, 1.41, 24.35], [-1.97, 0.54, 25.5], [-2.88, 3.32, 25.45], [-0.24, 4.58, 26.71], [-4.65, 1.85, 26.53], [-3.69, 3.57, 27.23], [-1.24, 0.64, 27.27], [-2.64, 4.98, 27.9], [-2.31, 2.09, 27.87], [-0.54, 0.15, 29.41], [-4.5, 3.24, 28.98], [-3.63, 1.45, 29.87], [-11.31, 4.12, 7.25], [-14.59, 5.0, 7.97], [-10.54, 2.3, 7.83], [-12.44, 0.7, 9.08], [-12.31, 3.68, 9.05], [-11.18, 1.94, 9.63], [-13.75, 4.87, 9.71], [-0.02, 0.69, 10.39], [-9.87, 3.45, 10.34], [-12.87, 5.13, 11.5], [-12.02, 2.34, 11.4], [-11.29, 4.23, 12.59], [-13.53, 1.41, 12.59], [-11.97, 0.49, 13.74], [-12.85, 3.31, 13.74], [-9.96, 4.84, 14.89], [-14.85, 2.02, 14.89], [-13.65, 3.58, 15.53], [-11.17, 0.76, 15.53], [-12.37, 4.84, 16.18], [-12.44, 2.02, 16.18], [-10.36, 0.49, 17.33], [-14.45, 3.31, 17.33], [-11.05, 4.23, 18.47], [-13.77, 1.41, 18.47], [-14.45, 5.14, 19.62], [-10.36, 2.33, 19.62], [-12.44, 0.79, 20.77], [-12.37, 3.61, 20.77], [-11.17, 2.05, 21.41], [-13.65, 4.87, 21.41], [-14.85, 0.79, 22.06], [-9.96, 3.61, 22.06], [-12.85, 5.14, 23.21], [-11.97, 2.33, 23.21], [-11.29, 4.23, 24.35], [-13.53, 1.41, 24.35], [-11.87, 0.52, 25.52], [-12.86, 3.32, 25.53], [-10.13, 4.59, 26.91], [0.26, 1.7, 26.75], [-13.68, 3.55, 27.39], [-11.01, 0.63, 27.3], [-12.73, 5.11, 28.01], [-12.2, 2.12, 27.91], [-10.52, 0.52, 29.25], [-14.4, 2.97, 29.03], [-13.3, 1.19, 29.56], [-10.21, 3.03, 50.28], [-8.68, 0.34, 49.69], [-9.94, 1.38, 50.15], [-9.32, 4.31, 49.78], [-7.2, 0.85, 49.98], [-4.36, 2.91, 49.73], [-4.85, 5.64, 49.37], [-3.92, 1.32, 49.12], [-4.73, 4.17, 48.61], [-9.34, 4.19, 47.97], [-6.45, 0.31, 48.59], [-6.26, 4.27, 47.89], [-8.61, 0.08, 47.83], [-3.46, 1.38, 47.46], [-3.49, 4.14, 47.43], [-8.55, 2.81, 47.44], [-6.14, 1.5, 47.28], [-6.92, 3.02, 46.96], [-9.3, 1.36, 46.91], [-4.73, 1.33, 46.33], [-3.78, 4.14, 45.77], [-4.59, 2.72, 45.31], [-4.66, 5.56, 45.34], [-7.14, 3.3, 45.24], [-9.24, 1.41, 45.18], [-9.77, 4.25, 44.86], [-8.68, 2.95, 44.58], [-5.84, 2.95, 44.18], [-9.56, 0.14, 44.05], [-4.96, 0.13, 43.65], [-6.04, 1.43, 43.36], [-5.52, 4.23, 43.05], [-3.42, 0.48, 42.99], [-8.36, 2.73, 42.88], [-8.32, 5.54, 42.86], [-7.47, 1.32, 42.41], [-8.43, 4.12, 41.88], [-5.58, 4.12, 41.31], [-10.65, 0.17, 41.3], [-9.9, 4.26, 41.03], [-4.81, 5.55, 40.75], [-7.18, 1.31, 40.72], [-7.18, 4.12, 40.72], [-4.81, 2.74, 40.69], [-9.9, 1.45, 40.41], [-10.65, 2.99, 40.14], [-5.58, 1.3, 40.12], [-8.43, 1.3, 39.56], [-7.47, 4.14, 39.02], [-8.32, 2.72, 38.57], [-8.36, 5.55, 38.56], [-10.86, 3.3, 38.45], [-5.52, 1.41, 38.39], [-6.04, 4.25, 38.08], [-4.96, 2.95, 37.79], [-9.56, 2.95, 37.39], [-5.84, 0.14, 37.26], [-8.68, 0.13, 36.86], [-9.76, 1.43, 36.57], [-9.24, 4.23, 36.27], [-7.14, 0.47, 36.19], [-4.64, 2.73, 36.08], [-4.6, 5.52, 36.07], [-3.77, 1.31, 35.61], [-4.72, 4.12, 35.05], [-9.3, 4.15, 34.53], [-6.94, 0.18, 34.49], [-6.19, 4.27, 34.18], [-8.54, 5.58, 33.94], [-10.92, 1.34, 33.98], [-10.89, 4.16, 33.97], [-8.53, 2.74, 33.97], [-6.2, 1.46, 33.58], [-6.98, 2.99, 33.28], [-9.33, 1.35, 33.36], [-4.76, 1.26, 32.71], [-3.77, 4.11, 32.17], [-4.47, 2.62, 31.7], [-4.66, -0.14, 31.7], [-7.31, 3.28, 31.64], [-9.42, 1.48, 31.61], [-9.92, 4.27, 31.31], [-8.84, 2.99, 30.94], [-10.3, 0.23, 30.81], [-2.77, 3.03, 50.28], [-1.23, 0.34, 49.69], [-2.49, 1.38, 50.15], [-1.88, 4.31, 49.78], [-14.64, 0.85, 49.98], [-11.8, 2.91, 49.73], [-12.3, 5.64, 49.37], [-11.37, 1.32, 49.12], [-12.18, 4.17, 48.61], [-1.89, 4.19, 47.97], [-13.89, 0.31, 48.59], [-13.7, 4.27, 47.89], [-1.17, 0.08, 47.83], [-10.91, 1.38, 47.46], [-10.93, 4.14, 47.43], [-1.11, 2.81, 47.44], [-13.58, 1.5, 47.28], [-14.37, 3.02, 46.96], [-1.86, 1.36, 46.91], [-12.17, 1.33, 46.33], [-11.22, 4.14, 45.77], [-12.03, 2.72, 45.31], [-12.11, 5.56, 45.34], [-14.58, 3.3, 45.24], [-1.79, 1.41, 45.18], [-2.32, 4.25, 44.86], [-1.24, 2.95, 44.58], [-13.28, 2.95, 44.18], [-2.11, 0.14, 44.05], [-12.4, 0.13, 43.65], [-13.49, 1.43, 43.36], [-12.96, 4.23, 43.05], [-10.86, 0.48, 42.99], [-0.91, 2.73, 42.88], [-0.87, 5.54, 42.86], [-14.92, 1.32, 42.41], [-0.98, 4.12, 41.88], [-13.03, 4.12, 41.31], [-3.21, 0.17, 41.3], [-2.46, 4.26, 41.03], [-12.26, 5.55, 40.75], [-14.62, 1.31, 40.72], [-14.62, 4.12, 40.72], [-12.25, 2.74, 40.69], [-2.46, 1.45, 40.41], [-3.21, 2.99, 40.14], [-13.03, 1.3, 40.12], [-0.98, 1.3, 39.56], [-14.92, 4.14, 39.02], [-0.87, 2.72, 38.57], [-0.91, 5.55, 38.56], [-3.42, 3.3, 38.45], [-12.96, 1.41, 38.39], [-13.49, 4.25, 38.08], [-12.4, 2.95, 37.79], [-2.11, 2.95, 37.39], [-13.28, 0.14, 37.26], [-1.24, 0.13, 36.86], [-2.32, 1.43, 36.57], [-1.76, 4.19, 36.24], [-14.58, 0.51, 36.2], [-12.1, 2.75, 36.1], [-12.02, 5.56, 36.12], [-11.2, 1.34, 35.66], [-12.12, 4.16, 35.13], [-1.86, 4.11, 34.51], [-14.36, 0.24, 34.52], [-13.56, 4.37, 34.21], [-1.09, 5.56, 34.05], [-3.48, 1.25, 33.91], [-3.46, 4.11, 33.9], [-1.16, 2.82, 33.59], [-13.71, 1.51, 33.54], [-13.87, 3.24, 32.96], [-1.87, 1.24, 33.4], [-12.16, 1.37, 32.81], [-11.3, 4.18, 32.29], [-12.37, 2.89, 32.04], [-11.85, 0.11, 31.71], [-14.76, 4.04, 31.64], [-1.41, 1.22, 31.68], [-2.31, 4.15, 31.2], [-1.2, 2.98, 31.79], [-0.97, -0.35, 30.92]], "largest_force_eV_per_A": 0.059}, "notes_on_the_results": {"warnings": ["BiTaO₄'s bare levels, and so the dipole, are those of its partly filled plane, and may be far from a real surface's. So may the line-up, where the crystals hardly bond.", "Alone, the slab of Si₃N₄ has states deep in its gap, as a face that isn't fully reconstructed does. Its bare levels, the dipole and the work may therefore be far from a real surface's, and so may the line-up where the crystals hardly bond.", "The joined cell has rearranged, moving an atom of Bi in BiTaO₄ by 3.8 Å and an atom of Si in Si₃N₄ by 1.3 Å, and another search could end elsewhere.", "The crystals have begun to react or mix, and the values include that. These atoms have lost at least half of their shortest bonds to their own crystal, and are bonded to the other: 1 O of BiTaO₄ (from Bi to Si)."]}, "run_times": ["structure search with the learned potential PET-MAD and D3 (312 atoms): 1,405 s on 16 vCPUs (AMD EPYC).", "r²SCAN+rVV10 potentials and edges of a bulk crystal in our DFT code, 2 runs (24 to 28 atoms): 6 to 8 s each on 16 vCPUs (AMD EPYC).", "HSE06 band edges of a bulk crystal in our DFT code (24 atoms): 16 s on 60 vCPUs (AMD EPYC).", "HSE06 band edges of a bulk crystal in our DFT code (28 atoms): 12 s on 16 vCPUs (AMD EPYC).", "r²SCAN+rVV10 relaxation of a slab in our DFT code, 3 runs (144 to 312 atoms): 312 to 3,390 s each on 16 vCPUs (Intel Xeon).", "r²SCAN+rVV10 single point of a slab in our DFT code, 3 runs (144 to 312 atoms): 73 to 342 s each on 16 vCPUs (AMD EPYC, Intel Xeon)."]}